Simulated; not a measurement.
{"material": "amorphous Si₈₂Y₁₈ oxynitride with 15% N", "family": "silicate, aluminate and oxynitride glasses", "design": {"Al": 0, "Mg": 0, "Sr": 0, "La": 0, "Y": 18, "Sc": 0, "Ta": 0, "Ti": 0, "nitrogen": 15}, "nominal_atomic_percent": {"Si": 29.53, "Y": 6.48, "O": 54.39, "N": 9.6}, "method": "One small cell of this glass, which a learned potential quenched from the melt. r²SCAN in the DFT code relaxed the atoms without spin, in a cell whose volume the potential had set, and HSE06 was run on the result. A gap lies between a cell's highest filled and lowest empty levels at Γ, so tail and defect states count. The formation energy is from the elements' crystals and O₂ and N₂ molecules, with no correction. The quench is many orders of magnitude faster than any real melt's, and the glass has no hydrogen or pores, so a deposited film may be denser or lighter. This composition may crystallise, unmix or lose nitrogen when it is really melted.", "check_against_measurements": "None of these values has been checked against measurements.", "atoms_in_the_cell": {"N": 8, "O": 42, "Si": 24, "Y": 4}, "shows_crystalline_order": false, "formation_energy_ev_per_atom": -2.669, "r2scan_gap_ev": 4.302, "hse06_gap_ev": 5.263, "relaxation": {"converged": true, "steps": 7, "energy_change_ev": -0.136, "largest_force_left_ev_per_angstrom": 0.048}, "structure_from_the_learned_potential": {"cubic_cell_side_angstrom": 10.231, "positions_angstrom": {"N": [[6.851, 7.068, 10.172], [9.179, 3.796, 2.547], [0.663, 4.751, 0.957], [2.794, 1.831, 6.337], [9.479, 6.407, 2.86], [7.517, 2.278, 4.599], [7.596, 4.664, 6.244], [8.479, 6.317, 8.505]], "O": [[1.997, 9.343, 5.802], [4.355, 8.195, 5.656], [9.861, 9.022, 3.034], [6.239, 4.656, 8.649], [3.601, 7.662, 8.17], [8.356, 2.255, 7.366], [9.684, 3.154, 5.084], [1.824, 1.59, 9.498], [5.679, 1.181, 6.231], [3.537, 9.942, 0.165], [1.239, 0.145, 1.449], [0.352, 0.757, 6.652], [1.466, 9.233, 9.184], [7.871, 10.048, 5.857], [9.023, 6.955, 5.871], [9.354, 1.232, 2.811], [1.314, 4.908, 3.729], [2.308, 7.366, 4.196], [3.446, 4.978, 1.047], [9.561, 2.596, 9.976], [5.952, 8.762, 7.699], [1.231, 0.784, 4.097], [8.049, 4.623, 0.357], [2.098, 6.908, 10.2], [9.216, 8.079, 0.594], [4.686, 1.209, 1.872], [2.393, 5.438, 6.065], [4.396, 2.066, 4.251], [1.147, 7.119, 7.735], [6.085, 0.09, 3.827], [7.375, 7.756, 2.515], [5.956, 9.344, 0.981], [4.818, 7.114, 1.877], [10.226, 4.839, 7.125], [5.445, 6.258, 6.791], [8.564, 9.07, 8.521], [3.846, 5.368, 3.711], [5.722, 1.14, 9.597], [3.58, 9.719, 3.665], [5.99, 4.92, 2.384], [2.033, 4.778, 8.753], [4.983, 3.633, 6.463]], "Si": [[8.815, 5.772, 6.925], [4.637, 0.711, 3.388], [1.463, 5.537, 7.383], [3.093, 8.654, 4.793], [2.003, 0.198, 10.22], [5.987, 4.766, 7.026], [4.983, 0.344, 0.523], [6.845, 0.766, 5.064], [7.293, 5.537, 9.516], [2.086, 5.286, 0.16], [4.505, 5.519, 2.215], [2.473, 5.762, 4.452], [4.347, 2.214, 5.892], [8.268, 3.049, 5.981], [6.183, 7.801, 1.324], [9.061, 7.855, 2.213], [9.398, 3.788, 0.76], [0.181, 5.082, 2.596], [8.317, 7.777, 9.472], [8.989, 2.536, 3.675], [0.393, 0.222, 2.816], [4.874, 7.76, 7.139], [2.157, 7.821, 8.866], [1.692, 0.768, 5.703]], "Y": [[9.668, 8.948, 6.571], [0.469, 2.419, 8.137], [7.572, 5.576, 3.624], [6.94, 0.402, 8.048]]}}, "structure_relaxed_by_dft": {"cubic_cell_side_angstrom": 10.231, "positions_angstrom": {"N": [[6.809, 7.069, 10.123], [9.204, 3.799, 2.549], [0.643, 4.769, 0.947], [2.786, 1.88, 6.339], [9.459, 6.387, 2.86], [7.524, 2.336, 4.587], [7.631, 4.697, 6.233], [8.478, 6.291, 8.515]], "O": [[2.03, 9.369, 5.84], [4.387, 8.213, 5.682], [9.799, 9.012, 3.005], [6.274, 4.598, 8.64], [3.627, 7.705, 8.201], [8.377, 2.282, 7.359], [9.715, 3.155, 5.074], [1.849, 1.55, 9.517], [5.676, 1.21, 6.227], [3.512, 9.863, 0.181], [1.224, 0.134, 1.465], [0.373, 0.786, 6.674], [1.438, 9.209, 9.202], [7.875, 10.1, 5.827], [9.132, 6.985, 5.93], [9.343, 1.237, 2.809], [1.36, 4.934, 3.699], [2.327, 7.383, 4.237], [3.39, 4.924, 1.071], [9.565, 2.632, 9.957], [5.947, 8.821, 7.73], [1.182, 0.743, 4.12], [8.036, 4.653, 0.412], [2.129, 6.891, 10.212], [9.186, 8.042, 0.581], [4.631, 1.194, 1.853], [2.417, 5.432, 6.068], [4.394, 2.097, 4.234], [1.182, 7.098, 7.762], [6.085, 0.128, 3.808], [7.335, 7.672, 2.484], [5.935, 9.325, 1.003], [4.78, 7.07, 1.837], [0.024, 4.821, 7.125], [5.471, 6.284, 6.855], [8.558, 9.064, 8.506], [3.88, 5.383, 3.72], [5.656, 1.11, 9.598], [3.58, 9.748, 3.709], [5.931, 4.832, 2.286], [2.019, 4.744, 8.757], [5.007, 3.676, 6.415]], "Si": [[8.859, 5.787, 6.938], [4.628, 0.737, 3.38], [1.481, 5.534, 7.388], [3.117, 8.673, 4.834], [1.989, 0.16, 0.009], [6.018, 4.782, 7.031], [4.946, 0.306, 0.525], [6.838, 0.82, 5.047], [7.285, 5.523, 9.52], [2.07, 5.276, 0.159], [4.476, 5.483, 2.186], [2.501, 5.78, 4.458], [4.342, 2.247, 5.874], [8.299, 3.072, 5.98], [6.139, 7.768, 1.297], [9.018, 7.823, 2.197], [9.394, 3.81, 0.744], [0.204, 5.091, 2.593], [8.297, 7.761, 9.446], [9.009, 2.539, 3.679], [0.359, 0.199, 2.82], [4.901, 7.796, 7.173], [2.181, 7.818, 8.89], [1.699, 0.784, 5.717]], "Y": [[9.634, 9.006, 6.55], [0.546, 2.435, 8.155], [7.547, 5.418, 3.5], [6.928, 0.453, 8.065]]}}, "run_times": ["a learned potential's quench at 7 K/ps in LAMMPS, 4 melts to a run, 4 runs (397 to 400 atoms): 3,456 to 3,578 s each on 4 vCPUs (AMD EPYC).", "a learned potential's quench of 6 small cells in LAMMPS (78 atoms): 257 s on 4 vCPUs (AMD EPYC).", "r²SCAN relaxation, 6 runs (78 to 83 atoms): 33 to 94 s each on 16 vCPUs (Intel Xeon).", "r²SCAN single point, 6 runs (78 to 83 atoms): 7 to 16 s each on 16 vCPUs (Intel Xeon).", "HSE06 single point, 6 runs (78 to 83 atoms): 22 to 38 s each on 16 vCPUs (Intel Xeon)."]}